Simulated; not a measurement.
{"series": "Selective deposition: each precursor on a layer of phenol on bare Ru(0001)", "what_changes": "the precursor", "about": "These values are gathered from the members' own records, and the series may have further members that aren't given here. A pair of members is compared in the methods that have both. The methods disagree on it if two put it in opposite orders, each by more than any stated margin, and it's otherwise too close to tell if one is within that margin. Signs are counted likewise. A percentage is null where the mean size is within the margin. Agreement between methods doesn't show that they're right.", "quantities": [{"quantity": "the whole precursor's adsorption energy on the full layer, in eV", "methods_and_checks": ["Plane-wave PAW DFT on slabs in the DFT code. Learned potentials proposed the structures, r²SCAN+rVV10 converged them, and any other method is a single point on those. Energies have no zero-point terms. Each member has the fastest of its searched reactions, by transition-state theory at 250 °C and 10 Pa, so the sort can change along the series. A product can fall back until its by-product leaves, or until a further step uses it up, which is assumed to take a second. An H atom that splits off an arriving molecule on a metal is assumed not to return. The layer is one packing in a small periodic cell, on an ideal slab, and a missing molecule repeats in every cell. A real layer has a range of gaps, and boundaries and dirt, and can spread aside to make room. A co-reactant can also change it, as by hydrolysing a silane's remaining ligands. So these numbers don't say whether a real film grows. No barrier in a layer has been checked against a measurement. Forty cases on layers were searched again, from another seed and with twice the effort. In r²SCAN+rVV10, 76 bound states moved by 0.06 eV on average (5% of the binding), and three were lower by 0.2 to 0.9 eV. 126 reactions' tops moved by 0.15 eV (13% of their mean distance from the gas's level): 12 were lower by 0.2 to 1.3 eV, and 14 higher by 0.2 to 1.0. So the fastest rate at 250 °C moved over a hundredfold on 17 of 75 faces. Both searches share their potentials and their rules for sites, and can miss the same path. These are calculated steps on ideal slabs, and no forecast of whether or where a film grows, even where the methods agree. A rule that we built on such steps called 22 of 50 published cases of selective deposition rightly (44%), where always saying “no selectivity” gets 25."], "members": [{"member": "Hf(NMe₂)₄ [tetrakis(dimethylamido)hafnium]", "r²SCAN+rVV10": -0.93, "rev-vdW-DF2": -0.75, "optB88-vdW": -1.03}, {"member": "Ru(tmm)(CO)₃ [tricarbonyl(trimethylenemethane)ruthenium]", "r²SCAN+rVV10": -0.63, "rev-vdW-DF2": -0.51, "optB88-vdW": -0.7}]}, {"quantity": "the energy of the fastest reaction's top on the full layer, from the reactants, in eV", "methods_and_checks": ["Plane-wave PAW DFT on slabs in the DFT code. Learned potentials proposed the structures, r²SCAN+rVV10 converged them, and any other method is a single point on those. Energies have no zero-point terms. Each member has the fastest of its searched reactions, by transition-state theory at 250 °C and 10 Pa, so the sort can change along the series. A product can fall back until its by-product leaves, or until a further step uses it up, which is assumed to take a second. An H atom that splits off an arriving molecule on a metal is assumed not to return. The layer is one packing in a small periodic cell, on an ideal slab, and a missing molecule repeats in every cell. A real layer has a range of gaps, and boundaries and dirt, and can spread aside to make room. A co-reactant can also change it, as by hydrolysing a silane's remaining ligands. So these numbers don't say whether a real film grows. No barrier in a layer has been checked against a measurement. Forty cases on layers were searched again, from another seed and with twice the effort. In r²SCAN+rVV10, 76 bound states moved by 0.06 eV on average (5% of the binding), and three were lower by 0.2 to 0.9 eV. 126 reactions' tops moved by 0.15 eV (13% of their mean distance from the gas's level): 12 were lower by 0.2 to 1.3 eV, and 14 higher by 0.2 to 1.0. So the fastest rate at 250 °C moved over a hundredfold on 17 of 75 faces. Both searches share their potentials and their rules for sites, and can miss the same path. These are calculated steps on ideal slabs, and no forecast of whether or where a film grows, even where the methods agree. A rule that we built on such steps called 22 of 50 published cases of selective deposition rightly (44%), where always saying “no selectivity” gets 25."], "members": [{"member": "Hf(NMe₂)₄ [tetrakis(dimethylamido)hafnium]", "note": "Hf(NMe₂)₄ → C₈H₂₃HfN₄* + H*, by C–H scission.", "r²SCAN+rVV10": -0.03, "rev-vdW-DF2": 0.18, "optB88-vdW": -0.08}, {"member": "Ru(tmm)(CO)₃ [tricarbonyl(trimethylenemethane)ruthenium]", "note": "[C₆H₅O]* + Ru(tmm)(CO)₃ → [C₆H₅O]Ru(tmm)(CO)₂* + CO, where the inhibitor's group is in square brackets.", "r²SCAN+rVV10": 1.21, "rev-vdW-DF2": 1.31, "optB88-vdW": 1.03}]}, {"quantity": "the whole precursor's adsorption energy on the layer with one molecule missing, in eV", "methods_and_checks": ["Plane-wave PAW DFT on slabs in the DFT code. Learned potentials proposed the structures, r²SCAN+rVV10 converged them, and any other method is a single point on those. Energies have no zero-point terms. Each member has the fastest of its searched reactions, by transition-state theory at 250 °C and 10 Pa, so the sort can change along the series. A product can fall back until its by-product leaves, or until a further step uses it up, which is assumed to take a second. An H atom that splits off an arriving molecule on a metal is assumed not to return. The layer is one packing in a small periodic cell, on an ideal slab, and a missing molecule repeats in every cell. A real layer has a range of gaps, and boundaries and dirt, and can spread aside to make room. A co-reactant can also change it, as by hydrolysing a silane's remaining ligands. So these numbers don't say whether a real film grows. No barrier in a layer has been checked against a measurement. Forty cases on layers were searched again, from another seed and with twice the effort. In r²SCAN+rVV10, 76 bound states moved by 0.06 eV on average (5% of the binding), and three were lower by 0.2 to 0.9 eV. 126 reactions' tops moved by 0.15 eV (13% of their mean distance from the gas's level): 12 were lower by 0.2 to 1.3 eV, and 14 higher by 0.2 to 1.0. So the fastest rate at 250 °C moved over a hundredfold on 17 of 75 faces. Both searches share their potentials and their rules for sites, and can miss the same path. These are calculated steps on ideal slabs, and no forecast of whether or where a film grows, even where the methods agree. A rule that we built on such steps called 22 of 50 published cases of selective deposition rightly (44%), where always saying “no selectivity” gets 25."], "members": [{"member": "Hf(NMe₂)₄ [tetrakis(dimethylamido)hafnium]", "r²SCAN+rVV10": -1.14, "rev-vdW-DF2": -0.91, "optB88-vdW": -1.2}, {"member": "Ru(tmm)(CO)₃ [tricarbonyl(trimethylenemethane)ruthenium]", "r²SCAN+rVV10": -4.0, "rev-vdW-DF2": -3.44, "optB88-vdW": -3.35}]}, {"quantity": "the energy of the fastest reaction's top on the layer with one molecule missing, from the reactants, in eV", "methods_and_checks": ["Plane-wave PAW DFT on slabs in the DFT code. Learned potentials proposed the structures, r²SCAN+rVV10 converged them, and any other method is a single point on those. Energies have no zero-point terms. Each member has the fastest of its searched reactions, by transition-state theory at 250 °C and 10 Pa, so the sort can change along the series. A product can fall back until its by-product leaves, or until a further step uses it up, which is assumed to take a second. An H atom that splits off an arriving molecule on a metal is assumed not to return. The layer is one packing in a small periodic cell, on an ideal slab, and a missing molecule repeats in every cell. A real layer has a range of gaps, and boundaries and dirt, and can spread aside to make room. A co-reactant can also change it, as by hydrolysing a silane's remaining ligands. So these numbers don't say whether a real film grows. No barrier in a layer has been checked against a measurement. Forty cases on layers were searched again, from another seed and with twice the effort. In r²SCAN+rVV10, 76 bound states moved by 0.06 eV on average (5% of the binding), and three were lower by 0.2 to 0.9 eV. 126 reactions' tops moved by 0.15 eV (13% of their mean distance from the gas's level): 12 were lower by 0.2 to 1.3 eV, and 14 higher by 0.2 to 1.0. So the fastest rate at 250 °C moved over a hundredfold on 17 of 75 faces. Both searches share their potentials and their rules for sites, and can miss the same path. These are calculated steps on ideal slabs, and no forecast of whether or where a film grows, even where the methods agree. A rule that we built on such steps called 22 of 50 published cases of selective deposition rightly (44%), where always saying “no selectivity” gets 25."], "members": [{"member": "Hf(NMe₂)₄ [tetrakis(dimethylamido)hafnium]", "note": "Hf(NMe₂)₄ → C₈H₂₃HfN₄* + H*, by C–H scission.", "r²SCAN+rVV10": -0.54, "rev-vdW-DF2": -0.31, "optB88-vdW": -0.47}, {"member": "Ru(tmm)(CO)₃ [tricarbonyl(trimethylenemethane)ruthenium]", "note": "Ru(tmm)(CO)₃ → Ru(tmm)(CO)₂* + CO*.", "r²SCAN+rVV10": -3.75, "rev-vdW-DF2": -3.18, "optB88-vdW": -3.07}]}]}